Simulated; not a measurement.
{"formula": "Au(AsF6)2", "space_group": "P-1", "property": "magnetic ground state among collinear orders", "method": {"name": "r²SCAN+rVV10", "program": "dft", "known_error": "On insulators without a U in our tests, it told rightly whether a magnet has a net moment or is an antiferromagnet in 124 of 135, missed measured ordered moments by 0.4 μB on average, and gave an order to 9 of 22 that really have none. Its competing phases and elements may have used one too. Put on one zero, their energies agreed within 0.13 meV per atom in nine of ten, but about one magnetic run in fifty ended in another state."}, "notes": ["The moments are spins alone, and a site's is that within a sphere whose radius is about 0.4 of its atom's shortest bond.", "A label such as F3 counts that element's sites, in the structure's order.", "The values with spin–orbit coupling rest on a further run, with no atom moved and the spins started along c. All the others leave it out.", "Without a U, the gap in r²SCAN+rVV10 of a compound with moments on an open d shell can be several times too narrow.", "With spin–orbit coupling a gap in r²SCAN+rVV10 is usually too narrow, so it needn't be nearer the real one than the gap without."], "caution": "Some of these results are doubtful; see the notes after them.", "structure": {"cell": {"a": 5.063, "b": 5.093, "c": 8.303, "alpha": 76.29, "beta": 88.09, "gamma": 69.66}, "sites": [["Au", "1a", 0, 0, 0], ["As", "2i", 0.2457, 0.5325, 0.7307], ["F", "2i", 0.103, 0.2685, 0.2621], ["F", "2i", 0.1764, 0.2999, 0.6371], ["F", "2i", 0.2129, 0.2997, 0.9349], ["F", "2i", 0.2948, 0.7603, 0.5586], ["F", "2i", 0.3173, 0.744, 0.8645], ["F", "2i", 0.4003, 0.6683, 0.2375]], "relaxed_in": "r²SCAN+rVV10", "starting_structure": "a guess, made by putting other elements into another crystal's structure, and relaxing or resizing it with learned potentials"}, "values": {"magnetic_order": "antiferromagnetic", "kind_of_order_is_decided_in_this_method": true, "net_moment_μB_per_formula_unit": 0.0, "site_moments_μB": {"Au": [0.61, -0.61], "F3": [0.07, -0.07], "F5": [0.07, -0.07]}, "with_spin_orbit": {"sizes_of_spin_moments_μB": {"Au": 0.59}}, "without_it_on_the_same_k_points": {"sizes_of_spin_moments_μB": {"Au": 0.61}}, "list_of_orders": [{"order": "the ground state's order (spins opposed in all of the Au–Au pairs at 5.06 Å, all at 5.09 Å and none at 8.30 Å)", "energy_meV_per_magnetic_atom": -0.5}, {"order": "spins opposed in all of the Au–Au pairs at 5.06 Å, all at 5.09 Å and all at 8.30 Å", "energy_meV_per_magnetic_atom": -0.5}, {"order": "spins opposed in none of the Au–Au pairs at 5.06 Å, all at 5.09 Å and none at 8.30 Å", "energy_meV_per_magnetic_atom": -0.4}, {"order": "spins opposed in none of the Au–Au pairs at 5.06 Å, all at 5.09 Å and all at 8.30 Å", "energy_meV_per_magnetic_atom": -0.4}, {"order": "parallel spins", "energy_meV_per_magnetic_atom": 0}]}, "ground_state": {"method": "r²SCAN+rVV10", "program": "dft", "energy_above_hull_meV_per_atom": 0}, "notes_on_the_results": {"notes": ["By their coarse meshes of k-points, the list's energies can be several meV off.", "The lowest orders that were compared lie within 1 meV per magnetic atom of each other, so in this method the crystal would order only below about 10 K, if at all, unless other pairs of spins couple more strongly.", "Spins are opposed in all of the Au–Au pairs at 5.06 Å and in all at 5.09 Å. The spins form alternating (110) layers, 4.1 Å apart.", "This is the lowest state found from nine collinear starts. The list's distances and energies, per Au, are from rougher runs with fewer k-points, on the structure relaxed from parallel spins. With the full k-points, and relaxed only where that promised a gain, this state lies 0.5 meV per Au below parallel spins. Relaxing this order promised next to no gain, so its structure is the one to which the parallel start relaxed. The list leaves out further states, from 0.0 up.", "The ground state's band edges weren't searched for again with spin–orbit coupling, so its gap with that may be too wide."]}}